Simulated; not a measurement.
{"formula": "V3Al2C", "space_group": "P4_132", "property": "plasma frequency and Fermi velocity", "method": {"name": "r²SCAN", "program": "The DFT code and BoltzTraP2 26.3.1", "known_error": "In our tests on 28 metals, its plasma frequencies missed the measured ones by 13% in the median and were mostly too high, most of all in the magnets Fe and FeSn, at 1.7 and 2.6 times the measured."}, "notes": ["BoltzTraP2 interpolated the bands from 85 irreducible k-points. The sums over the Fermi surface are at 300 K, without spin–orbit coupling. The plasma frequency is Drude's, unscreened. All electrons are taken to have one mean free path λ, which isn't calculated. Correlations that make electrons heavier are left out."], "structure": {"cell": {"a": 6.639}, "sites": [["V", "12d", 0.125, 0.207, 0.457], ["Al", "8c", 0.0683, 0.0683, 0.0683], ["C", "4a", 0.375, 0.375, 0.375]], "relaxed_in": "r²SCAN", "starting_structure": "a guess, made by putting other elements into another crystal's structure, and relaxing or resizing it with learned potentials"}, "values": {"plasma_frequency_eV": 2.05, "rms_fermi_velocity_1e5_m_per_s": 1.95, "resistivity_times_mean_free_path_1e-16_ohm_m2": 24.4}, "ground_state": {"method": "r²SCAN", "program": "dft", "energy_above_hull_meV_per_atom": 39, "magnetic_order": "none"}, "notes_on_the_results": {"notes": ["On their own k-mesh, these sums have 0.51 states per eV and atom at the Fermi level."]}, "run_times": {"this_property": ["r²SCAN single point with band energies, 5 runs (24 atoms, 256 k-points): from 16 s (bands at 40 k-points) to 67 s (bands at 320 k-points) on 16 vCPUs (AMD EPYC), summing to 3.2 min.", "BoltzTraP2, band interpolation and Boltzmann transport, 3 runs (24 atoms, 11 bands): from 3 s (19 irreducible k-points) to 3 s (85 irreducible k-points) on 4 vCPUs (Intel Xeon), summing to 9 s.", "Together these used 52 vCPU-minutes."]}}